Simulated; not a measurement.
{"series": "Adsorption of aniline on H-ended Si, beyond DFT", "what_changes": "the face", "about": "These values are gathered from the members' own records, and the series may have further members that aren't given here. A pair of members is compared in the methods that have both. The methods disagree on it if two put it in opposite orders, each by more than any stated margin, and it's otherwise too close to tell if one is within that margin. Signs are counted likewise. A percentage is null where the mean size is within the margin. Agreement between methods doesn't show that they're right.", "quantities": [{"quantity": "adsorption energy, in eV", "methods_and_checks": ["Plane-wave PAW DFT, with one adsorbate in a periodic slab's cell. A learned potential proposed the poses, r²SCAN+rVV10 relaxed the best, and the other functionals took its lowest structure, which they relaxed again on metals and left as it was elsewhere, so another form may be lower in them. Each value is for the lowest structure found in which the adsorbate stays whole, counted from the clean slab and the free adsorbate, and is negative for binding. A member that reacted in every start, or in effect in its lowest structure, is missing. Reactions weren't searched for and no barrier was calculated, so a member with no remark on a lower product may be only metastable too. Members can also differ in their cell, as each one's coverage shows, and unlike surfaces in their slab's thickness and in how fully they're ended. The methods beyond DFT are single points on r²SCAN+rVV10's structures. The RPA takes the whole slab and PBEsol's orbitals, and rSE adds renormalised single excitations. A CCSD(T)-corrected value is RPA+rSE's on the slab, or failing that r²SCAN+rVV10's, plus CCSD(T)'s difference from it on a capped cluster."], "members": [{"member": "Si(100)-(2×1), with one H on each dimer atom", "note": "0.8 per nm²; no bond to the surface; in r²SCAN+rVV10 its class is unchecked against measurements; in CCSD(T) its class is unchecked against measurements; a value beyond DFT has a doubt", "CCSD(T)-corrected": -0.37, "RPA+rSE": -0.36, "RPA": -0.3, "r²SCAN+rVV10": -0.38, "rev-vdW-DF2": -0.37, "RPBE-D3": -0.37, "HSE06-D3": -0.45, "ωB97M-V": -0.46}, {"member": "Si(111), with one H on each top Si atom", "note": "0.9 per nm²; no bond to the surface; in r²SCAN+rVV10 its class is unchecked against measurements; in CCSD(T) its class is unchecked against measurements; a value beyond DFT has a doubt", "CCSD(T)-corrected": -0.39, "RPA+rSE": -0.38, "RPA": -0.32, "r²SCAN+rVV10": -0.4, "rev-vdW-DF2": -0.41, "RPBE-D3": -0.41, "HSE06-D3": -0.52, "ωB97M-V": -0.48}], "agreement": {"margin": 0.05, "all methods": {"on_each_member's_sign": {"agree": 2, "disagree": 0}, "on_each_pair's_order": {"agree": 0, "disagree": 0, "too_close_to_tell": 1}}, "RPA+rSE against CCSD(T)-corrected": {"on_each_member's_sign": {"agree": 2, "disagree": 0}, "on_each_pair's_order": {"agree": 0, "disagree": 0, "too_close_to_tell": 1}, "mean_difference": 0.01, "mean_absolute_difference_as_percent_of_the_mean_size": 2.6, "mean_absolute_difference_in_changes_between_members_as_percent_of_their_mean_size": null}, "RPA against CCSD(T)-corrected": {"on_each_member's_sign": {"agree": 2, "disagree": 0}, "on_each_pair's_order": {"agree": 0, "disagree": 0, "too_close_to_tell": 1}, "mean_difference": 0.07, "mean_absolute_difference_as_percent_of_the_mean_size": 18.4, "mean_absolute_difference_in_changes_between_members_as_percent_of_their_mean_size": null}, "r²SCAN+rVV10 against CCSD(T)-corrected": {"on_each_member's_sign": {"agree": 2, "disagree": 0}, "on_each_pair's_order": {"agree": 0, "disagree": 0, "too_close_to_tell": 1}, "mean_difference": -0.01, "mean_absolute_difference_as_percent_of_the_mean_size": 2.6, "mean_absolute_difference_in_changes_between_members_as_percent_of_their_mean_size": null}, "rev-vdW-DF2 against CCSD(T)-corrected": {"on_each_member's_sign": {"agree": 2, "disagree": 0}, "on_each_pair's_order": {"agree": 0, "disagree": 0, "too_close_to_tell": 1}, "mean_difference": -0.01, "mean_absolute_difference_as_percent_of_the_mean_size": 2.6, "mean_absolute_difference_in_changes_between_members_as_percent_of_their_mean_size": null}, "RPBE-D3 against CCSD(T)-corrected": {"on_each_member's_sign": {"agree": 2, "disagree": 0}, "on_each_pair's_order": {"agree": 0, "disagree": 0, "too_close_to_tell": 1}, "mean_difference": -0.01, "mean_absolute_difference_as_percent_of_the_mean_size": 2.6, "mean_absolute_difference_in_changes_between_members_as_percent_of_their_mean_size": null}, "HSE06-D3 against CCSD(T)-corrected": {"on_each_member's_sign": {"agree": 2, "disagree": 0}, "on_each_pair's_order": {"agree": 0, "disagree": 0, "too_close_to_tell": 1}, "mean_difference": -0.105, "mean_absolute_difference_as_percent_of_the_mean_size": 27.6, "mean_absolute_difference_in_changes_between_members_as_percent_of_their_mean_size": null}, "ωB97M-V against CCSD(T)-corrected": {"on_each_member's_sign": {"agree": 2, "disagree": 0}, "on_each_pair's_order": {"agree": 0, "disagree": 0, "too_close_to_tell": 1}, "mean_difference": -0.09, "mean_absolute_difference_as_percent_of_the_mean_size": 23.7, "mean_absolute_difference_in_changes_between_members_as_percent_of_their_mean_size": null}}}]}